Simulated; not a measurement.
{"series": "Adsorption of the radicals CH3, NH2, OH and F on fluorinated anatase TiO₂(001), with 4.7 terminal F per nm²", "what_changes": "the element", "about": "These values are gathered from the members' own records, and the series may have further members that aren't given here. A pair of members is compared in the methods that have both. The methods disagree on it if two put it in opposite orders, each by more than any stated margin, and it's otherwise too close to tell if one is within that margin. Signs are counted likewise. A percentage is null where the mean size is within the margin. Agreement between methods doesn't show that they're right.", "quantities": [{"quantity": "adsorption energy, in eV", "methods_and_checks": ["Plane-wave PAW DFT, with one adsorbate in a periodic slab's cell. A learned potential proposed the poses, r²SCAN+rVV10 relaxed the best, and the other functionals took its lowest structure, which they relaxed again on metals and left as it was elsewhere, so another form may be lower in them. Each value is for the lowest structure found in which the adsorbate stays whole, counted from the clean slab and the free adsorbate, and is negative for binding. A member that reacted in every start, or in effect in its lowest structure, is missing. Reactions weren't searched for and no barrier was calculated, so a member with no remark on a lower product may be only metastable too. Members can also differ in their cell, as each one's coverage shows, and unlike surfaces in their slab's thickness and in how fully they're ended."], "members": [{"member": "NH2", "note": "0.8 per nm²; N bonded to the surface's Ti at 2.15 Å; its class is unchecked against measurements", "r²SCAN+rVV10": -1.1, "rev-vdW-DF2": -0.96, "RPBE-D3": -0.78, "HSE06-D3": -0.87, "ωB97M-V": -1.02}, {"member": "OH", "note": "0.8 per nm²; O bonded to the surface's Ti at 1.77 Å, hydrogen-bonded; its class is unchecked against measurements", "r²SCAN+rVV10": -1.06, "rev-vdW-DF2": -1.05, "RPBE-D3": -0.74, "HSE06-D3": -0.69, "ωB97M-V": -0.86}, {"member": "F", "note": "0.8 per nm²; F bonded to the surface's Ti at 1.75 Å; its class is unchecked against measurements; its own record has a doubt", "r²SCAN+rVV10": -2.06, "rev-vdW-DF2": -2.11, "RPBE-D3": -1.76, "HSE06-D3": -1.61, "ωB97M-V": -1.78}], "agreement": {"margin": 0.05, "all methods": {"on_each_member's_sign": {"agree": 3, "disagree": 0}, "on_each_pair's_order": {"agree": 2, "disagree": 1}}, "rev-vdW-DF2 against r²SCAN+rVV10": {"on_each_member's_sign": {"agree": 3, "disagree": 0}, "on_each_pair's_order": {"agree": 2, "disagree": 0, "too_close_to_tell": 1}, "mean_difference": 0.0333, "mean_absolute_difference_as_percent_of_the_mean_size": 4.7, "mean_absolute_difference_in_changes_between_members_as_percent_of_their_mean_size": 19.0}, "RPBE-D3 against r²SCAN+rVV10": {"on_each_member's_sign": {"agree": 3, "disagree": 0}, "on_each_pair's_order": {"agree": 2, "disagree": 0, "too_close_to_tell": 1}, "mean_difference": 0.313, "mean_absolute_difference_as_percent_of_the_mean_size": 22.3, "mean_absolute_difference_in_changes_between_members_as_percent_of_their_mean_size": 2.0}, "HSE06-D3 against r²SCAN+rVV10": {"on_each_member's_sign": {"agree": 3, "disagree": 0}, "on_each_pair's_order": {"agree": 2, "disagree": 0, "too_close_to_tell": 1}, "mean_difference": 0.35, "mean_absolute_difference_as_percent_of_the_mean_size": 24.9, "mean_absolute_difference_in_changes_between_members_as_percent_of_their_mean_size": 22.0}, "ωB97M-V against r²SCAN+rVV10": {"on_each_member's_sign": {"agree": 3, "disagree": 0}, "on_each_pair's_order": {"agree": 2, "disagree": 0, "too_close_to_tell": 1}, "mean_difference": 0.187, "mean_absolute_difference_as_percent_of_the_mean_size": 13.3, "mean_absolute_difference_in_changes_between_members_as_percent_of_their_mean_size": 20.0}}}]}